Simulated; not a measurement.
{"reaction": "Hf(CH3O)3Cp + cyclo[CH2SiH2CH2SiH2] → Hf(CH2SiH2CH2SiH2(cyclo[CHCHCHCHCH]))(CH3O)3", "site": "cyclo[CH2SiH2CH2SiH2] stands for a carbosilane ring of two Si. The surface is a low-k SiOCH.", "what": "Exchange, which opens the ring. It breaks Hf–C and Si–C, and makes Hf–C and Si–C.", "abbreviations": {"Cp": "cyclopentadienyl, C5H5"}, "about": "In area-selective deposition, unwanted growth often starts at a few sites or flaws of the surface that should stay bare. This is one first reaction at such a site, of a precursor, a fragment of one, an inhibitor, a co-reactant or a by-product. The second reactant is a small molecule that stands for one site of a surface, and its other groups only cap the bonds that would go on into the solid. It's free in the gas, so it lacks the solid's stiffness, crowding and neighbouring sites, and a cap that bends round and binds can set a value or a trend. Each molecule is taken as a monomer, though some dimerise, as many of Al's do. The entropies and rates are those of two free molecules, so they don't give a chance of sticking to a surface. The reaction was listed by rule, so the same pair may react faster in another way, and its molecules may never have been made. A complex may be held by a cap, and needn't be the lowest. Formulas show which atoms were joined at the start, and no multiple bonds.", "method": {"program": "PySCF 2.15.1, in Gaussian basis sets with density fitting. Elements beyond Kr have scalar-relativistic core potentials, and lighter ones no relativity.", "search": "The learned potential OrbMol-v2 searched each molecule's shapes, conformers and spins. It sought the path from random guesses with the bonds half made, and by drawing the free molecules together, and followed each saddle down on both sides. Isomers of one complex are taken to interconvert freely.", "structures": "The lowest few forms of each molecule and the lowest path's saddles were relaxed in ωB97X-D3(BJ), in def2-TZVP with def2-SVP on C and H. So were that path's intermediates, and the reactants' complex and the deepest one where the potential binds them by over 34 kJ/mol, in one whole spin. That functional also gave the harmonic vibrations (by finite differences), the dipoles, the Mayer bond orders and the Hirshfeld charges, whose free atoms are spherical, spin-restricted Hartree–Fock ones.", "energies": "Single points on those structures in def2-TZVPD, with no counterpoise correction. ωB97M-V is the main method, and each molecule has the spin that is lowest in it. Open shells are unrestricted, and so is a singlet saddle, pair's complex or molecule with a partly filled d shell, where ωB97X-D3(BJ) finds that lower. Those states were tested for stability only in that functional, from which the others start. The d⁰ molecules of Cr, Ru and Os were tested too, unless a doubt says otherwise, but are taken as open shells only where all four functionals prefer that by 8 kJ/mol or more, since exact exchange favours it. Other singlet molecules are restricted and untested. r²SCAN has no exact exchange, and usually puts barriers too low. Spin–orbit coupling is left out, but for the levels of free O, OH and halogen atoms, which are from separate first-order PBE0 runs in our DFT code.", "thermal_terms": "Ideal gases at 1 bar, of rigid rotors with unscaled harmonic vibrations, each in one conformer. The entropy of modes under about 100 cm⁻¹ is damped by Grimme's formula. All the methods share these terms.", "rates": "Transition-state theory from the free reactants over each saddle, with Eckart's tunnelling. That is in series with their meeting, as hard spheres 5 Å across, and with the products' parting, by detailed balance with such a meeting (or for a single product, with its falling apart at kT/h). They're forward rates, in the limit of high pressure, with any complex in a steady state. An error of 10 kJ/mol changes one eightfold at 300 °C. The shared entropies' error can be tenfold too, and isn't in the spread."}, "known_errors": ["Against measurements on small molecules, ωB97M-V missed three of our five marks. Its reaction enthalpies are off by 7 kJ/mol on average (8%) in 27 cases with no transition metal, which passed, and by 20 (24%) in 14 with one, which missed. Its 16 rates of abstraction are off threefold on average, which passed. Its 12 other rates are off twentyfold, and their changes between like cases by 106%, which missed. The worst are its only two of transition metals: Ti(NMe2)4 with NH3 is ten million times too slow, for no known reason, and Fe(CO)4 with H2, which changes spin, 20,000 times too fast. Its 20 activation energies are off by 7 kJ/mol (42%), which missed. In that order CCSD(T), which lacks that Ti case, is off by 6%, 16%, elevenfold, eightfold and 21%. Four more cases have no calculated rate. Nearly all the rates are of silanes and germanes, and none is of Mo, W, Ru, Rh or Ir, nor of an exchange between centres, a silylation, an addition to an oxo or a transfer of O.", "In 47 random cases with a rate, most of them small, a separate search from other random starts gave one over ten times higher in 1 (2%), by 300,000 times, and over ten times lower in 2.", "DFT refines only the potential's lowest saddle for a stage, unless that fails. ", "No site's model was checked against a measurement on a surface. So a small difference between two sites may be chance."], "molecules": {"Hf(CH3O)3Cp": {"spin": "singlet", "reacting_bonds": ["Hf–C 2.51 Å, order 0.32; summed over that group's 5 donor atoms, 1.56"], "charges_e": ["Hf +0.73"], "dipole_D": 1.52, "symmetry_number": 1}, "cyclo[CH2SiH2CH2SiH2]": {"spin": "singlet", "reacting_bonds": ["Si–C 1.89 Å, order 1.03"], "charges_e": ["Si +0.34"], "dipole_D": 0.4, "symmetry_number": 2}, "Hf(CH2SiH2CH2SiH2(cyclo[CHCHCHCHCH]))(CH3O)3": {"spin": "singlet", "reacting_bonds": ["Hf–C 2.24 Å, order 0.90", "Si–C 1.91 Å, order 0.92"], "charges_e": ["Hf +0.81", "Si +0.34"], "dipole_D": 2.46, "symmetry_number": 1}}, "the_parted_bond_in_the_product": "Hf–C 3.68 Å, order 0.04; summed over that group's 5 donor atoms, 0.08", "reaction_enthalpy_at_298_K_kJ_mol": {"ωB97M-V": 33.2, "PW6B95-D3(BJ)": 40.3, "PBE0-D3(BJ)": 31.5, "r²SCAN-D4": 34.4, "range": "8.8 kJ/mol, 25% of their mean size", "signs": "agree"}, "of_which_zero_point_kJ_mol": 2.8, "reaction_entropy_at_298_K_J_mol_K": -167.9, "ωB97M-V_reaction_free_energy_at_1_bar_kJ_mol": {"100 °C": 96.7, "200 °C": 114.5, "300 °C": 132.3, "400 °C": 149.9}, "paths": [{"whole_spin": "singlet", "tries": 200, "path": "The lowest found. A lower one may exist.", "stages": [{"saddle_between": "the reactants' complex and the product, by descents on the potential, whose saddle is like this one", "imaginary_mode_cm-1": "139i", "enthalpy_over_the_free_reactants_at_298_K_kJ_mol": {"ωB97M-V": 178.0, "PW6B95-D3(BJ)": 164.3, "PBE0-D3(BJ)": 163.4, "r²SCAN-D4": 165.5, "range": "14.6 kJ/mol, 9% of their mean size", "signs": "agree"}, "of_which_zero_point_kJ_mol": 4.9, "entropy_at_298_K_J_mol_K": -193.6, "parting": ["Hf–C 2.58 Å, order 0.31; summed over that group's 5 donor atoms, 0.56", "Si–C 2.02 Å, order 0.77"], "forming": ["Hf–C 2.48 Å, order 0.39", "Si–C 2.50 Å, order 0.30"], "other_bonds_between_the_two": ["Hf–Si 2.90 Å, order 0.26", "Hf–H 2.23 Å, order 0.17", "C–Si 2.48 Å, order 0.27"], "charge_on_the_first_reactants_atoms_e": -0.03, "structure_Å": "Hf 0.00 0.00 0.00; C 0.70 0.92 3.07; H 1.75 1.10 3.37; H 0.26 0.19 3.78; H 0.15 1.87 3.17; O 0.64 0.44 1.76; C 1.48 2.20 -1.91; H 1.31 2.16 -3.01; H 1.02 3.13 -1.53; H 2.57 2.26 -1.74; O 0.94 1.08 -1.29; C 1.15 -3.00 0.21; H 0.24 -3.62 0.36; H 1.67 -2.92 1.19; H 1.81 -3.54 -0.49; O 0.82 -1.74 -0.29; C -2.16 2.50 -0.83; H -1.72 3.13 -1.60; C -3.44 1.93 -0.84; H -4.19 2.05 -1.63; C -3.60 1.15 0.32; H -4.54 0.70 0.66; C -2.38 1.22 1.07; H -2.26 0.90 2.11; C -1.50 2.07 0.35; H -0.55 2.47 0.73; C -1.90 -0.69 -1.43; H -1.04 -1.33 -1.72; H -1.80 0.31 -1.88; Si -2.64 -1.15 0.39; H -1.31 -1.44 1.08; H -3.49 -1.05 1.61; C -3.39 -2.66 -0.49; H -4.33 -3.07 -0.09; H -2.63 -3.46 -0.54; Si -3.34 -1.70 -2.09; H -3.03 -2.43 -3.35; H -4.55 -0.87 -2.29"}]}], "rates": {"°C": [100, 200, 300, 400], "log10_rate_constant_cm3_per_molecule_and_s": {"ωB97M-V": [-41.5, -36.0, -32.5, -29.9], "PW6B95-D3(BJ)": [-39.5, -34.5, -31.2, -28.9], "PBE0-D3(BJ)": [-39.4, -34.4, -31.1, -28.8], "r²SCAN-D4": [-39.7, -34.7, -31.3, -29.0], "range": [2.1, 1.6, 1.4, 1.1]}, "ωB97M-V_log10_chance_per_collision": [-31.9, -26.5, -23.0, -20.5], "ωB97M-V_limited_at_300_°C_by": "a saddle", "ωB97M-V_tunnelling_factor_at_the_highest_saddle": [1.0, 1.0, 1.0, 1.0]}, "doubts": ["Some of these results are doubtful; see the notes after them."], "notes_on_the_results": {"doubts": ["The highest saddle is also held by another of the model's groups (Hf–H 2.23 Å, order 0.17). Unless that is a neighbouring group of the site itself, a surface may not offer it, so the saddle may lie too low."]}, "run_times": ["search over shapes, conformers and spins, with the learned potential OrbMol-v2, 2 runs (26 to 38 atoms): 138 to 150 s each on 16 vCPUs (AMD EPYC, Intel Xeon).", "ωB97X-D3(BJ) relaxations and vibrations, and single points in four functionals, in PySCF (26 atoms): 2,390 s on 16 vCPUs (AMD EPYC).", "search over shapes, conformers and spins, with the learned potential OrbMol-v2 (12 atoms): 24 s on 4 vCPUs (AMD EPYC).", "ωB97X-D3(BJ) relaxations and vibrations, and single points in four functionals, in PySCF (12 atoms): 348 s on 4 vCPUs (AMD EPYC).", "ωB97X-D3(BJ) relaxations and vibrations, and single points in four functionals, in PySCF (38 atoms): 6,214 s on 32 vCPUs (AMD EPYC).", "search for a reaction's path, with the learned potential OrbMol-v2, 2 runs (38 atoms): 1,793 to 3,053 s each on 16 vCPUs (AMD EPYC, Intel Xeon).", "ωB97X-D3(BJ) saddle search and vibrations, and single points in four functionals, in PySCF (38 atoms): 6,310 s on 32 vCPUs (Intel Xeon)."]}